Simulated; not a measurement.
{"material": "amorphous Si₆₃Al₃₇ oxynitride with 10% N", "family": "silicate, aluminate and oxynitride glasses", "design": {"Al": 37, "Mg": 0, "Sr": 0, "La": 0, "Y": 0, "Sc": 0, "Ta": 0, "Ti": 0, "nitrogen": 10}, "nominal_atomic_percent": {"Si": 23.09, "Al": 13.56, "O": 57.02, "N": 6.33}, "method": "One small cell of this glass, which a learned potential quenched from the melt. r²SCAN in the DFT code relaxed the atoms without spin, in a cell whose volume the potential had set, and HSE06 was run on the result. A gap lies between a cell's highest filled and lowest empty levels at Γ, so tail and defect states count. The formation energy is from the elements' crystals and O₂ and N₂ molecules, with no correction. The quench is many orders of magnitude faster than any real melt's, and the glass has no hydrogen or pores, so a deposited film may be denser or lighter. This composition may crystallise, unmix or lose nitrogen when it is really melted.", "check_against_measurements": "None of these values has been checked against measurements.", "atoms_in_the_cell": {"Al": 11, "N": 5, "O": 47, "Si": 19}, "shows_crystalline_order": false, "formation_energy_ev_per_atom": -2.761, "r2scan_gap_ev": 4.519, "hse06_gap_ev": 5.531, "relaxation": {"converged": true, "steps": 7, "energy_change_ev": -0.071, "largest_force_left_ev_per_angstrom": 0.04}, "structure_from_the_learned_potential": {"cubic_cell_side_angstrom": 10.282, "positions_angstrom": {"Al": [[0.978, 10.068, 1.63], [2.12, 5.795, 7.088], [3.327, 8.052, 0.858], [4.348, 4.939, 2.219], [6.044, 1.668, 8.673], [4.844, 7.498, 7.625], [5.68, 9.527, 10.026], [4.594, 7.182, 3.536], [5.884, 6.192, 9.422], [8.645, 3.302, 8.668], [3.494, 0.164, 1.95]], "N": [[4.932, 8.716, 6.313], [8.695, 7.864, 1.693], [3.539, 4.645, 6.677], [7.878, 3.443, 0.094], [7.984, 1.485, 8.758]], "O": [[5.653, 0.946, 5.665], [7.529, 9.807, 6.847], [6.46, 9.096, 1.217], [2.349, 9.036, 2.018], [5.504, 0.061, 8.253], [7.995, 4.386, 7.52], [8.307, 1.128, 1.533], [8.535, 5.143, 2.173], [0.21, 0.163, 3.081], [8.046, 9.171, 9.361], [0.724, 6.099, 6.169], [0.503, 0.985, 5.481], [2.258, 7.481, 9.94], [4.05, 6.73, 1.844], [0.067, 3.141, 8.49], [5.938, 4.491, 1.762], [4.099, 9.665, 0.501], [3.304, 7.953, 4.409], [4.337, 5.444, 4.0], [8.845, 1.895, 4.009], [4.141, 0.647, 3.446], [4.501, 5.156, 9.229], [10.272, 9.652, 0.316], [10.017, 10.083, 7.66], [6.277, 7.573, 3.361], [6.296, 6.423, 7.64], [7.249, 6.012, 0.082], [1.013, 2.68, 3.291], [3.114, 7.278, 7.112], [10.097, 8.513, 5.59], [9.869, 7.318, 9.492], [7.649, 9.772, 3.472], [8.365, 6.452, 5.909], [1.038, 3.445, 0.617], [2.161, 1.256, 1.442], [6.41, 1.848, 3.288], [1.36, 5.362, 8.932], [9.972, 6.594, 3.79], [5.23, 2.939, 7.967], [0.548, 6.169, 1.276], [5.172, 7.848, 9.338], [2.756, 3.199, 8.855], [6.17, 4.826, 5.66], [3.166, 3.719, 2.05], [6.062, 1.23, 0.12], [4.479, 2.996, 4.684], [2.134, 9.529, 6.343]], "Si": [[9.165, 8.499, 0.132], [5.922, 9.994, 6.649], [0.938, 6.608, 10.03], [9.511, 6.442, 2.254], [3.293, 8.494, 5.905], [5.139, 1.595, 4.259], [1.854, 2.837, 1.891], [7.382, 4.737, 1.083], [1.297, 3.684, 9.319], [4.042, 3.982, 8.191], [7.8, 1.057, 3.098], [7.245, 8.52, 2.466], [7.276, 5.498, 6.644], [0.526, 9.823, 6.241], [8.474, 10.214, 8.123], [9.859, 6.905, 5.382], [4.605, 4.47, 5.33], [0.132, 1.469, 3.986], [7.62, 1.802, 0.257]]}}, "structure_relaxed_by_dft": {"cubic_cell_side_angstrom": 10.282, "positions_angstrom": {"Al": [[0.946, 10.056, 1.649], [2.123, 5.802, 7.053], [3.269, 8.033, 0.929], [4.351, 4.918, 2.234], [6.038, 1.699, 8.672], [4.86, 7.496, 7.599], [5.647, 9.544, 10.032], [4.623, 7.169, 3.547], [5.901, 6.216, 9.413], [8.657, 3.291, 8.661], [3.467, 0.151, 2.005]], "N": [[4.942, 8.73, 6.3], [8.708, 7.855, 1.674], [3.555, 4.668, 6.683], [7.861, 3.45, 0.077], [7.979, 1.481, 8.758]], "O": [[5.671, 0.975, 5.7], [7.534, 9.805, 6.84], [6.51, 9.121, 1.173], [2.31, 9.034, 2.067], [5.504, 0.088, 8.257], [8.021, 4.394, 7.52], [8.291, 1.15, 1.538], [8.53, 5.129, 2.172], [0.159, 0.175, 3.078], [8.089, 9.152, 9.325], [0.716, 6.136, 6.17], [0.504, 1.002, 5.471], [2.256, 7.463, 9.968], [4.049, 6.718, 1.868], [0.087, 3.12, 8.488], [5.936, 4.463, 1.778], [4.09, 9.62, 0.574], [3.319, 7.938, 4.405], [4.353, 5.437, 4.015], [8.822, 1.905, 4.028], [4.128, 0.627, 3.502], [4.509, 5.18, 9.236], [0.009, 9.635, 0.304], [10.024, 10.097, 7.63], [6.288, 7.581, 3.319], [6.294, 6.404, 7.62], [7.231, 6.016, 0.11], [0.985, 2.693, 3.29], [3.134, 7.275, 7.091], [10.069, 8.536, 5.554], [9.884, 7.303, 9.478], [7.655, 9.768, 3.456], [8.355, 6.462, 5.887], [1.032, 3.428, 0.621], [2.148, 1.245, 1.48], [6.398, 1.823, 3.287], [1.358, 5.349, 8.935], [9.962, 6.6, 3.782], [5.258, 2.987, 7.954], [0.547, 6.152, 1.275], [5.195, 7.868, 9.302], [2.778, 3.208, 8.871], [6.193, 4.798, 5.65], [3.167, 3.696, 2.055], [6.035, 1.268, 0.121], [4.472, 2.99, 4.692], [2.119, 9.511, 6.305]], "Si": [[9.18, 8.487, 0.112], [5.927, 10.001, 6.662], [0.939, 6.589, 10.031], [9.501, 6.426, 2.246], [3.299, 8.494, 5.892], [5.148, 1.59, 4.282], [1.846, 2.832, 1.906], [7.37, 4.734, 1.09], [1.301, 3.669, 9.325], [4.054, 4.006, 8.201], [7.805, 1.053, 3.103], [7.262, 8.53, 2.434], [7.293, 5.484, 6.63], [0.518, 9.832, 6.207], [8.485, 10.215, 8.113], [9.843, 6.923, 5.366], [4.627, 4.461, 5.337], [0.106, 1.482, 3.978], [7.606, 1.812, 0.259]]}}, "run_times": ["a learned potential's quench at 7 K/ps in LAMMPS, 4 melts to a run, 4 runs (401 atoms): 5,057 to 5,451 s each on 4 vCPUs (AMD EPYC).", "a learned potential's quench of 6 small cells in LAMMPS (79 atoms): 292 s on 4 vCPUs (AMD EPYC).", "r²SCAN relaxation, 6 runs (79 to 82 atoms): 26 to 85 s each on 16 vCPUs (AMD EPYC).", "r²SCAN single point, 6 runs (79 to 82 atoms): 5 to 9 s each on 16 vCPUs (AMD EPYC, Intel Xeon).", "HSE06 single point, 6 runs (79 to 82 atoms): 13 to 28 s each on 16 vCPUs (AMD EPYC)."]}